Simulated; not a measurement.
{"series": "Selective deposition: HfCp₂Me₂ [bis(cyclopentadienyl)dimethylhafnium] on a layer of BuPO₃H₂ [butylphosphonic acid] on each surface", "what_changes": "the surface", "about": "These values are gathered from the members' own records, and the series may have further members that aren't given here. A pair of members is compared in the methods that have both. The methods disagree on it if two put it in opposite orders, each by more than any stated margin, and it's otherwise too close to tell if one is within that margin. Signs are counted likewise. A percentage is null where the mean size is within the margin. Agreement between methods doesn't show that they're right.", "quantities": [{"quantity": "the whole precursor's adsorption energy on the full layer, in eV", "methods_and_checks": ["Plane-wave PAW DFT on slabs in the DFT code. Learned potentials proposed the structures, r²SCAN+rVV10 converged them, and any other method is a single point on those. Energies have no zero-point terms. Each member has the fastest of its searched reactions, by transition-state theory at 250 °C and 10 Pa, so the sort can change along the series. A product can fall back until its by-product leaves, or until a further step uses it up, which is assumed to take a second. An H atom that splits off an arriving molecule on a metal is assumed not to return. The layer is one packing in a small periodic cell, on an ideal slab, and a missing molecule repeats in every cell. A real layer has a range of gaps, and boundaries and dirt, and can spread aside to make room. A co-reactant can also change it, as by hydrolysing a silane's remaining ligands. So these numbers don't say whether a real film grows. No barrier in a layer has been checked against a measurement. Forty cases on layers were searched again, from another seed and with twice the effort. In r²SCAN+rVV10, 76 bound states moved by 0.06 eV on average (5% of the binding), and three were lower by 0.2 to 0.9 eV. 126 reactions' tops moved by 0.15 eV (13% of their mean distance from the gas's level): 12 were lower by 0.2 to 1.3 eV, and 14 higher by 0.2 to 1.0. So the fastest rate at 250 °C moved over a hundredfold on 17 of 75 faces. Both searches share their potentials and their rules for sites, and can miss the same path. These are calculated steps on ideal slabs, and no forecast of whether or where a film grows, even where the methods agree. A rule that we built on such steps called 22 of 50 published cases of selective deposition rightly (44%), where always saying “no selectivity” gets 25."], "members": [{"member": "amorphous HfO₂ with 6.7 OH per nm²", "r²SCAN+rVV10": -0.74, "rev-vdW-DF2": -0.7, "optB88-vdW": -1.01, "HSE06-D3(BJ)": -0.82, "ωB97M-V": -0.87}, {"member": "amorphous SiO₂ with 4.1 OH per nm²", "r²SCAN+rVV10": -0.83, "rev-vdW-DF2": -0.77, "optB88-vdW": -1.1, "HSE06-D3(BJ)": -0.85, "ωB97M-V": -0.98}]}, {"quantity": "the energy of the fastest reaction's top on the full layer, from the reactants, in eV"}, {"quantity": "the whole precursor's adsorption energy on the layer with one molecule missing, in eV", "methods_and_checks": ["Plane-wave PAW DFT on slabs in the DFT code. Learned potentials proposed the structures, r²SCAN+rVV10 converged them, and any other method is a single point on those. Energies have no zero-point terms. Each member has the fastest of its searched reactions, by transition-state theory at 250 °C and 10 Pa, so the sort can change along the series. A product can fall back until its by-product leaves, or until a further step uses it up, which is assumed to take a second. An H atom that splits off an arriving molecule on a metal is assumed not to return. The layer is one packing in a small periodic cell, on an ideal slab, and a missing molecule repeats in every cell. A real layer has a range of gaps, and boundaries and dirt, and can spread aside to make room. A co-reactant can also change it, as by hydrolysing a silane's remaining ligands. So these numbers don't say whether a real film grows. No barrier in a layer has been checked against a measurement. Forty cases on layers were searched again, from another seed and with twice the effort. In r²SCAN+rVV10, 76 bound states moved by 0.06 eV on average (5% of the binding), and three were lower by 0.2 to 0.9 eV. 126 reactions' tops moved by 0.15 eV (13% of their mean distance from the gas's level): 12 were lower by 0.2 to 1.3 eV, and 14 higher by 0.2 to 1.0. So the fastest rate at 250 °C moved over a hundredfold on 17 of 75 faces. Both searches share their potentials and their rules for sites, and can miss the same path. These are calculated steps on ideal slabs, and no forecast of whether or where a film grows, even where the methods agree. A rule that we built on such steps called 22 of 50 published cases of selective deposition rightly (44%), where always saying “no selectivity” gets 25."], "members": [{"member": "amorphous HfO₂ with 6.7 OH per nm²", "r²SCAN+rVV10": -0.99, "rev-vdW-DF2": -0.91, "optB88-vdW": -1.19, "HSE06-D3(BJ)": -1.09, "ωB97M-V": -1.06}, {"member": "amorphous SiO₂ with 4.1 OH per nm²", "r²SCAN+rVV10": -0.8, "rev-vdW-DF2": -0.76, "optB88-vdW": -1.14, "HSE06-D3(BJ)": -0.91, "ωB97M-V": -0.93}]}, {"quantity": "the energy of the fastest reaction's top on the layer with one molecule missing, from the reactants, in eV"}]}